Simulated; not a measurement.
{"material": "P-4m2 InGaP₂(100) [zincblende (110)] on P6₃/mmc InGaO₃(11-20)", "family": "junctions of semiconductors and insulators", "design": {"substrate": "InGaO3", "film": "InGaP2", "fit": 1}, "method": "One abrupt interface between two stoichiometric slabs in vacuum, at 0 K, with the film strained to the substrate. Indices are on the axes of each space group's standard setting. Each crystal was relaxed beforehand in r²SCAN+rVV10 in VASP. The learned potential PET-MAD ranked its faces and endings, and with D3 chose the arrangement, and but for magnetic metals and some other magnets set the film's thinning and inner displacements and each slab's far face, which DFT holds as they are. r²SCAN+rVV10 in our DFT code (PAW, 480 eV, dipole correction) relaxed up to 6 Å on each side of the interface, and the same atoms of each slab alone, for up to three pairs of endings. The values are those of the pair with the highest work of separation less the cost of its two cuts, which is the potential's less what the bare slabs gain in DFT. Band edges are those of the unstrained bulk crystals in HSE06, plus any spin–orbit shift from r²SCAN in VASP, lined up by the atoms' potentials in each slab's middle, and followed to the interface along any field there.", "check_against_measurements": {"summary": "The valence offsets were compared with published measurements on 103 pairs, whatever face was measured, and the conduction offsets on 40, many of them derived from measured gaps. They were 0.91 and 0.93 eV off (root mean square). Half of the valence offsets were within 0.38 eV, but 19 missed by over 1 eV, and the worst by 3.9 eV. Sorted afterwards, those with a face that is said to be made neutral by a partly filled plane, or with a warning of a field, did no better than predicting no change, and those with a gap of over 6 eV were about 1.2 eV off. The work and the dipole are unchecked. About a fifth of the library was added after this comparison: most of its magnets, ordered alloys and semimetals, every crystal of over 24 atoms, and those with Pr, Nd or a noble gas.", "properties": {"valence offset": {"bar": "missed, with a mean error in a change of 0.92 eV, against a bar of 0.35 and 1.76 for predicting no change", "least_change_taken_as_resolved": "0.95 eV"}, "conduction offset": {"bar": "missed, with a mean error in a change of 0.70 eV, against a bar of 0.35 and 1.42 for predicting no change", "least_change_taken_as_resolved": "0.95 eV"}}}, "warnings": ["Under this face, InGaP₂'s ordered cell has planes with unlike shares of In and Ga, where a random alloy's are alike. So its bare levels and the values belong to this ordering and ending, and needn't be the alloy's.", "InGaP₂ is a small ordered cell, which stands for a crystal whose mixed atoms are usually disordered. Its gap and band edges may differ from a random one's by a few tenths of an eV.", "Nothing tests how far the two crystals would react in time, or whether this interface could be grown. Other faces, endings or oxygen contents can give very different values."], "caution": "Some of these results are doubtful; see the notes after them.", "substrate": {"formula": "InGaO3", "space_group": "P6_3/mmc", "lattice_lengths_A": [3.322, 3.322, 12.027], "face": "(11-20)", "cells_in_the_ending": 1, "outer_planes_before_relaxing": "In₂Ga₂O₆, In₂Ga₂O₆ at 1.7 Å", "on_the_relaxed_bare_face": "each element's outermost atom lies at a depth of 0.0 Å for O, 0.2 Å for In and 0.3 Å for Ga", "hse06_gap_eV": 3.3, "r2scan_rvv10_gap_without_spin_orbit_coupling_eV": 2.19, "spin_orbit_coupling_included": true, "bare_ionisation_energy_eV": 7.21, "bare_electron_affinity_eV": 3.92}, "film": {"formula": "InGaP2", "space_group": "P-4m2", "lattice_lengths_A": [3.985, 3.985, 5.709], "face": "(100)", "cells_in_the_ending": 1, "outer_planes_before_relaxing": "InP, GaP at 2.0 Å", "on_the_relaxed_bare_face": "each element's outermost atom lies at a depth of 0.0 Å for P, 0.6 Å for In and 2.1 Å for Ga", "note": "The lattice lengths are the unstrained crystal's, and the bare levels the strained film's.", "hse06_gap_eV": 1.78, "r2scan_rvv10_gap_without_spin_orbit_coupling_eV": 1.39, "spin_orbit_coupling_included": true, "bare_ionisation_energy_eV": 5.44, "bare_electron_affinity_eV": 3.66}, "fit": "3 cells of InGaP₂(100) on 1 of InGaO₃(11-20), with [001] along [1-100], in 69.2 Å² and 182 atoms; the film is strained by +0.8% and +0.6% in the plane and −0.3% along its normal", "values": {"valence_offset_eV": 2.54, "conduction_offset_eV": 1.03, "work_of_separation_J_per_m2": 1.16, "shortest_distance_across_A": 2.05, "interface_dipole_eV": 0.77, "alignment": "staggered (type II), with the lower conduction edge in InGaO₃ and the higher valence edge in InGaP₂"}, "standard_errors": {}, "definitions": {"valence_offset_eV": "The film's valence edge less the substrate's.", "conduction_offset_eV": "The film's conduction edge less the substrate's.", "work_of_separation_J_per_m2": "The energy to part the interface into two relaxed slabs, with the film still strained.", "shortest_distance_across_A": "The shortest distance between an atom of the substrate and one of the film.", "interface_dipole_eV": "How far joining raises the film's levels against the substrate's, from where a common vacuum level puts them."}, "search": ["the learned potential PET-MAD, with D3's dispersion, relaxed 32 placings of 2 pairs of endings, and has a work of separation of 1.14 J/m² for this one", "InGaO₃ ends, before relaxing and in one cell of its face, in In₂Ga₂O₆, In₂Ga₂O₆ at 1.7 Å", "InGaP₂ ends, before relaxing and in one cell of its face, in InP, GaP at 2.0 Å", "InGaP₂'s indices are on its ordered cell's axes, and its (100) is the (110) face of its parent zincblende"], "other_endings": ["in the same DFT with InGaP₂ ending in GaP, InP at 2.0 Å, which ranks 0.10 J/m² behind: valence offset +2.50 eV, conduction offset +0.98 eV, dipole +1.06 eV and work of separation 1.05 J/m², with a bare ionisation energy of 5.78 eV for InGaP₂ and P–O nearest across (its joined cell's furthest atom, of O, moved 0.74 Å)"], "bonding": "shortest distance across 2.05 Å (In–O, the film's atom first); contacts within 1.17 times their covalent radii and 0.7 Å of both atoms' shortest: In–O 4.3 per nm² at 2.05–2.28 Å, P–In 2.9 per nm² at 2.52–2.64 Å", "structure": {"cell_A": [[5.753, 0.0, 0.0], [0.0, 12.027, 0.0], [0.0, 0.0, 56.0]], "symbols": "In In Ga Ga O O O O O O In In Ga Ga O O O O O O In In Ga Ga O O O O O O In In Ga Ga O O O O O O In In Ga Ga O O O O O O In In Ga Ga O O O O O O In In Ga Ga O O O O O O In In Ga Ga O O O O O O In In Ga Ga O O O O O O In In Ga Ga O O O O O O In In Ga Ga O O O O O O Ga P In P Ga P In P Ga P In P Ga P In P Ga P In P Ga P In P Ga P In P Ga P In P Ga P In P Ga P In P Ga P In P Ga P In P Ga P In P Ga P In P Ga P In P Ga P In P Ga P In P Ga P In P", "substrate_atoms": 110, "positions_from_the_learned_potential_A": [[5.73, 11.67, 7.64], [0.03, 5.65, 7.64], [4.19, 2.96, 7.72], [1.57, 8.97, 7.72], [0.24, 3.33, 7.54], [5.51, 9.35, 7.54], [4.14, 1.07, 7.49], [1.91, 10.85, 7.44], [1.61, 7.08, 7.49], [3.85, 4.84, 7.44], [2.87, 0.06, 9.06], [2.88, 6.08, 9.06], [1.09, 2.98, 9.17], [4.67, 9.0, 9.17], [2.98, 2.9, 9.19], [2.77, 8.91, 9.19], [0.97, 1.01, 9.08], [4.65, 10.97, 9.35], [4.79, 7.02, 9.08], [1.11, 4.96, 9.35], [5.74, 0.05, 10.85], [0.01, 6.07, 10.85], [3.88, 3.02, 10.87], [1.87, 9.03, 10.87], [0.05, 2.94, 10.81], [5.7, 8.95, 10.81], [3.82, 1.06, 10.86], [1.88, 10.99, 10.8], [1.93, 7.07, 10.86], [3.88, 4.97, 10.8], [2.88, 0.0, 12.49], [2.88, 6.01, 12.49], [0.96, 3.01, 12.49], [4.79, 9.02, 12.49], [2.88, 3.01, 12.49], [2.88, 9.02, 12.49], [0.96, 1.05, 12.49], [4.79, 10.98, 12.49], [4.79, 7.07, 12.49], [0.96, 4.96, 12.49], [5.75, 0.0, 14.15], [5.75, 6.01, 14.15], [3.84, 3.01, 14.15], [1.92, 9.02, 14.15], [5.75, 3.01, 14.15], [5.75, 9.02, 14.15], [3.84, 1.05, 14.15], [1.92, 10.98, 14.15], [1.92, 7.07, 14.15], [3.84, 4.96, 14.15], [2.88, 0.0, 15.81], [2.88, 6.01, 15.81], [0.96, 3.01, 15.81], [4.79, 9.02, 15.81], [2.88, 3.01, 15.81], [2.88, 9.02, 15.81], [0.96, 1.05, 15.81], [4.79, 10.98, 15.81], [4.79, 7.07, 15.81], [0.96, 4.96, 15.81], [5.75, 0.0, 17.47], [5.75, 6.01, 17.47], [3.84, 3.01, 17.47], [1.92, 9.02, 17.47], [5.75, 3.01, 17.47], [5.75, 9.02, 17.47], [3.84, 1.05, 17.47], [1.92, 10.98, 17.47], [1.92, 7.07, 17.47], [3.84, 4.96, 17.47], [2.88, 0.0, 19.13], [2.88, 6.01, 19.13], [0.96, 3.01, 19.13], [4.79, 9.02, 19.13], [2.88, 3.01, 19.13], [2.88, 9.02, 19.13], [0.96, 1.05, 19.13], [4.79, 10.98, 19.13], [4.79, 7.07, 19.13], [0.96, 4.96, 19.13], [5.7, 0.0, 20.81], [0.03, 6.01, 20.81], [3.84, 3.05, 20.74], [1.91, 9.05, 20.76], [5.75, 3.03, 20.78], [5.74, 8.96, 20.8], [3.86, 1.07, 20.71], [1.87, 11.0, 20.86], [1.88, 7.09, 20.73], [3.86, 5.03, 20.9], [2.76, 0.25, 22.39], [2.93, 6.33, 22.45], [0.91, 3.02, 22.43], [4.87, 9.11, 22.46], [2.76, 2.78, 22.26], [3.0, 8.73, 22.34], [0.77, 0.97, 22.67], [4.5, 11.02, 22.34], [4.94, 6.94, 22.81], [1.23, 5.04, 22.41], [5.33, 11.7, 24.21], [0.21, 5.6, 24.18], [3.73, 2.79, 23.92], [2.09, 8.96, 24.02], [5.38, 3.51, 23.68], [0.47, 9.71, 23.59], [3.64, 0.98, 24.17], [3.13, 10.22, 24.81], [2.06, 7.09, 24.37], [2.67, 3.88, 24.85], [4.56, 0.89, 47.88], [3.51, 10.92, 48.56], [2.05, 10.92, 46.44], [0.51, 0.9, 46.27], [4.9, 0.9, 44.3], [3.58, 10.92, 44.37], [2.04, 10.92, 42.35], [0.49, 0.9, 42.35], [4.92, 0.89, 40.37], [3.61, 10.91, 40.37], [2.04, 10.92, 38.38], [0.49, 0.9, 38.38], [4.92, 0.89, 36.4], [3.61, 10.91, 36.4], [2.04, 10.92, 34.41], [0.49, 0.9, 34.41], [4.92, 0.89, 32.42], [3.61, 10.91, 32.42], [2.04, 10.95, 30.43], [0.48, 0.91, 30.42], [4.96, 0.87, 28.37], [3.7, 10.91, 28.53], [2.16, 10.75, 26.59], [0.59, 0.73, 26.4], [4.56, 4.9, 47.88], [3.51, 2.9, 48.56], [2.05, 2.9, 46.44], [0.51, 4.9, 46.27], [4.9, 4.91, 44.3], [3.58, 2.9, 44.37], [2.04, 2.9, 42.35], [0.49, 4.91, 42.35], [4.92, 4.9, 40.37], [3.61, 2.89, 40.37], [2.04, 2.9, 38.38], [0.49, 4.91, 38.38], [4.92, 4.9, 36.4], [3.61, 2.89, 36.4], [2.04, 2.9, 34.41], [0.49, 4.91, 34.41], [4.92, 4.9, 32.42], [3.61, 2.89, 32.42], [2.06, 2.88, 30.39], [0.46, 4.87, 30.43], [4.77, 4.92, 28.49], [3.57, 2.85, 28.35], [1.81, 2.95, 26.45], [0.41, 5.03, 26.63], [4.56, 8.91, 47.88], [3.51, 6.91, 48.56], [2.05, 6.91, 46.44], [0.51, 8.91, 46.27], [4.9, 8.91, 44.3], [3.58, 6.91, 44.37], [2.04, 6.91, 42.35], [0.49, 8.91, 42.35], [4.92, 8.9, 40.37], [3.61, 6.9, 40.37], [2.04, 6.91, 38.38], [0.49, 8.91, 38.38], [4.92, 8.9, 36.4], [3.61, 6.9, 36.4], [2.04, 6.91, 34.41], [0.49, 8.91, 34.41], [4.92, 8.9, 32.42], [3.61, 6.9, 32.42], [2.01, 6.88, 30.45], [0.53, 8.92, 30.53], [5.03, 8.92, 28.55], [3.61, 6.96, 28.49], [1.91, 7.04, 26.65], [0.36, 8.97, 26.54]], "relaxed_positions_A": [[5.73, 11.67, 7.64], [0.03, 5.65, 7.64], [4.19, 2.96, 7.72], [1.57, 8.97, 7.72], [0.24, 3.33, 7.54], [5.51, 9.35, 7.54], [4.14, 1.07, 7.49], [1.91, 10.85, 7.44], [1.61, 7.08, 7.49], [3.85, 4.84, 7.44], [2.87, 0.06, 9.06], [2.88, 6.08, 9.06], [1.09, 2.98, 9.17], [4.67, 9.0, 9.17], [2.98, 2.9, 9.19], [2.77, 8.91, 9.19], [0.97, 1.01, 9.08], [4.65, 10.97, 9.35], [4.79, 7.02, 9.08], [1.11, 4.96, 9.35], [5.74, 0.05, 10.85], [0.01, 6.07, 10.85], [3.88, 3.02, 10.87], [1.87, 9.03, 10.87], [0.05, 2.94, 10.81], [5.7, 8.95, 10.81], [3.82, 1.06, 10.86], [1.88, 10.99, 10.8], [1.93, 7.07, 10.86], [3.88, 4.97, 10.8], [2.88, 0.0, 12.49], [2.88, 6.01, 12.49], [0.96, 3.01, 12.49], [4.79, 9.02, 12.49], [2.88, 3.01, 12.49], [2.88, 9.02, 12.49], [0.96, 1.05, 12.49], [4.79, 10.98, 12.49], [4.79, 7.07, 12.49], [0.96, 4.96, 12.49], [5.75, 0.0, 14.15], [5.75, 6.01, 14.15], [3.84, 3.01, 14.15], [1.92, 9.02, 14.15], [5.75, 3.01, 14.15], [5.75, 9.02, 14.15], [3.84, 1.05, 14.15], [1.92, 10.98, 14.15], [1.92, 7.07, 14.15], [3.84, 4.96, 14.15], [2.88, 0.0, 15.81], [2.88, 6.01, 15.81], [0.96, 3.01, 15.81], [4.79, 9.02, 15.81], [2.88, 3.01, 15.81], [2.88, 9.02, 15.81], [0.96, 1.05, 15.81], [4.79, 10.98, 15.81], [4.79, 7.07, 15.81], [0.96, 4.96, 15.81], [5.75, 0.0, 17.47], [5.75, 6.01, 17.47], [3.84, 3.01, 17.47], [1.92, 9.02, 17.47], [5.75, 3.01, 17.47], [5.75, 9.02, 17.47], [3.84, 1.05, 17.47], [1.92, 10.98, 17.47], [1.92, 7.07, 17.47], [3.84, 4.96, 17.47], [2.88, 0.0, 19.13], [2.88, 6.01, 19.13], [0.96, 3.01, 19.13], [4.79, 9.02, 19.13], [2.88, 3.01, 19.13], [2.88, 9.02, 19.13], [0.96, 1.05, 19.13], [4.79, 10.98, 19.13], [4.79, 7.07, 19.13], [0.96, 4.96, 19.13], [5.7, -0.01, 20.85], [0.04, 5.99, 20.82], [3.85, 3.06, 20.74], [1.92, 9.05, 20.77], [5.75, 3.07, 20.76], [5.74, 8.97, 20.78], [3.86, 1.07, 20.7], [1.88, 10.98, 20.85], [1.88, 7.09, 20.73], [3.85, 5.04, 20.88], [2.76, 0.26, 22.38], [2.93, 6.31, 22.45], [0.92, 2.98, 22.42], [4.89, 9.07, 22.44], [2.8, 2.82, 22.27], [3.01, 8.73, 22.35], [0.81, 1.03, 22.55], [4.48, 10.99, 22.39], [4.95, 6.93, 22.78], [1.24, 5.03, 22.4], [5.03, 11.41, 24.45], [0.22, 5.56, 24.17], [3.75, 2.77, 23.94], [2.12, 8.95, 24.02], [5.4, 3.48, 23.68], [0.47, 9.65, 23.61], [3.6, 0.96, 24.19], [3.15, 10.21, 24.88], [2.09, 7.09, 24.37], [2.7, 3.89, 24.86], [4.52, 0.89, 47.89], [3.48, 10.92, 48.58], [2.02, 10.92, 46.46], [0.47, 0.9, 46.29], [4.87, 0.9, 44.32], [3.55, 10.92, 44.38], [2.01, 10.92, 42.37], [0.45, 0.9, 42.37], [4.88, 0.89, 40.38], [3.58, 10.91, 40.38], [2.01, 10.92, 38.4], [0.45, 0.9, 38.39], [4.88, 0.89, 36.41], [3.58, 10.91, 36.41], [2.01, 10.92, 34.42], [0.45, 0.9, 34.42], [4.88, 0.89, 32.44], [3.58, 10.91, 32.44], [2.01, 10.95, 30.46], [0.45, 0.91, 30.43], [4.94, 0.86, 28.38], [3.67, 10.9, 28.55], [2.07, 10.76, 26.67], [0.52, 0.72, 26.37], [4.52, 4.9, 47.89], [3.48, 2.9, 48.58], [2.02, 2.9, 46.46], [0.47, 4.9, 46.29], [4.87, 4.91, 44.32], [3.55, 2.9, 44.38], [2.01, 2.9, 42.37], [0.45, 4.91, 42.37], [4.88, 4.9, 40.38], [3.58, 2.89, 40.38], [2.01, 2.9, 38.4], [0.45, 4.91, 38.39], [4.88, 4.9, 36.41], [3.58, 2.89, 36.41], [2.01, 2.9, 34.42], [0.45, 4.91, 34.42], [4.88, 4.9, 32.44], [3.58, 2.89, 32.44], [2.04, 2.88, 30.41], [0.43, 4.87, 30.43], [4.73, 4.91, 28.5], [3.53, 2.84, 28.34], [1.78, 2.96, 26.43], [0.37, 5.03, 26.63], [4.52, 8.91, 47.89], [3.48, 6.91, 48.58], [2.02, 6.91, 46.46], [0.47, 8.91, 46.29], [4.87, 8.91, 44.32], [3.55, 6.91, 44.38], [2.01, 6.91, 42.37], [0.45, 8.91, 42.37], [4.88, 8.9, 40.38], [3.58, 6.9, 40.38], [2.01, 6.91, 38.4], [0.45, 8.91, 38.39], [4.88, 8.9, 36.41], [3.58, 6.9, 36.41], [2.01, 6.91, 34.42], [0.45, 8.91, 34.42], [4.88, 8.9, 32.44], [3.58, 6.9, 32.44], [1.99, 6.88, 30.46], [0.5, 8.91, 30.54], [5.0, 8.92, 28.57], [3.59, 6.97, 28.49], [1.89, 7.02, 26.65], [0.31, 8.96, 26.52]], "largest_force_eV_per_A": 0.074}, "notes_on_the_results": {"warnings": ["The joined cell has rearranged, moving an atom of O in InGaO₃ by 1.7 Å, and another search could end elsewhere.", "The crystals have begun to react or mix, and the values include that. These atoms have lost at least half of their shortest bonds to their own crystal, and are bonded to the other: 1 O of InGaO₃ (from In to In)."]}, "run_times": ["structure search with the learned potential PET-MAD and D3 (182 atoms): 781 s on 16 vCPUs (AMD EPYC).", "r²SCAN+rVV10 potentials and edges of a bulk crystal in our DFT code, 2 runs (4 to 10 atoms): 5 to 6 s each on 16 vCPUs (AMD EPYC).", "HSE06 band edges of a bulk crystal in our DFT code, 2 runs (4 to 10 atoms): 8 s each on 16 vCPUs (AMD EPYC).", "r²SCAN+rVV10 relaxation of a slab in our DFT code, 5 runs (72 to 182 atoms): 74 to 664 s each on 16 vCPUs (AMD EPYC, Intel Xeon).", "r²SCAN+rVV10 single point of a slab in our DFT code, 5 runs (72 to 182 atoms): 33 to 263 s each on 16 vCPUs (AMD EPYC)."]}